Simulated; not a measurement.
{"material": "I4mm BaSrTi₂O₆(100) [perovskite (110)] on Fd-3m La₂Zr₂O₇(110)", "family": "junctions of semiconductors and insulators", "design": {"substrate": "La2Zr2O7", "film": "BaSrTi2O6", "fit": 1}, "method": "One abrupt interface between two stoichiometric slabs in vacuum, at 0 K, with the film strained to the substrate. Indices are on the axes of each space group's standard setting. Each crystal was relaxed beforehand in r²SCAN+rVV10 in VASP. The learned potential PET-MAD ranked its faces and endings, and with D3 chose the arrangement, and but for magnetic metals and some other magnets set the film's thinning and inner displacements and each slab's far face, which DFT holds as they are. r²SCAN+rVV10 in our DFT code (PAW, 480 eV, dipole correction) relaxed up to 6 Å on each side of the interface, and the same atoms of each slab alone, for up to three pairs of endings. The values are those of the pair with the highest work of separation less the cost of its two cuts, which is the potential's less what the bare slabs gain in DFT. Band edges are those of the unstrained bulk crystals in HSE06, plus any spin–orbit shift from r²SCAN in VASP, lined up by the atoms' potentials in each slab's middle, and followed to the interface along any field there.", "check_against_measurements": {"summary": "The valence offsets were compared with published measurements on 103 pairs, whatever face was measured, and the conduction offsets on 40, many of them derived from measured gaps. They were 0.91 and 0.93 eV off (root mean square). Half of the valence offsets were within 0.38 eV, but 19 missed by over 1 eV, and the worst by 3.9 eV. Sorted afterwards, those with a face that is said to be made neutral by a partly filled plane, or with a warning of a field, did no better than predicting no change, and those with a gap of over 6 eV were about 1.2 eV off. The work and the dipole are unchecked. About a fifth of the library was added after this comparison: most of its magnets, ordered alloys and semimetals, every crystal of over 24 atoms, and those with Pr, Nd or a noble gas.", "properties": {"valence offset": {"bar": "missed, with a mean error in a change of 0.92 eV, against a bar of 0.35 and 1.76 for predicting no change", "least_change_taken_as_resolved": "0.95 eV"}, "conduction offset": {"bar": "missed, with a mean error in a change of 0.70 eV, against a bar of 0.35 and 1.42 for predicting no change", "least_change_taken_as_resolved": "0.95 eV"}}}, "known_limit": "Our DFT code often warns that a k-mesh, which is shifted off Γ, lacks the crystal's symmetry. For 107 bulk crystals with that warning, the HSE06 gaps were within 0.1 eV of VASP's. Its effect on the slabs is untested.", "warnings": ["BaSrTi₂O₆ is a small ordered cell, which stands for a crystal whose mixed atoms are usually disordered. Its gap and band edges may differ from a random one's by a few tenths of an eV.", "Nothing tests how far the two crystals would react in time, or whether this interface could be grown. Other faces, endings or oxygen contents can give very different values."], "caution": "Some of these results are doubtful; see the notes after them.", "substrate": {"formula": "La2Zr2O7", "space_group": "Fd-3m", "lattice_lengths_A": [10.784, 10.784, 10.784], "face": "(110)", "cells_in_the_ending": 1, "outer_planes_before_relaxing": "O₂, LaZr at 0.3 Å, O₂ at 0.7 Å, La₂Zr₂O₆ at 2.2 Å (the cut goes through a plane of O₄, and leaves it partly filled, with O₂)", "on_the_relaxed_bare_face": "each element's outermost atom lies at a depth of 0.0 Å for O, 0.2 Å for La and 0.3 Å for Zr", "hse06_gap_eV": 5.55, "r2scan_rvv10_gap_without_spin_orbit_coupling_eV": 4.49, "spin_orbit_coupling_included": true, "bare_ionisation_energy_eV": 6.64, "bare_electron_affinity_eV": 1.1}, "film": {"formula": "BaSrTi2O6", "space_group": "I4mm", "lattice_lengths_A": [5.577, 5.577, 7.928], "face": "(100)", "cells_in_the_ending": 1, "outer_planes_before_relaxing": "O₂, BaSrTi₂O₂ at 1.4 Å, O₄ at 2.8 Å (the cut goes through a plane of O₄, and leaves it partly filled, with O₂)", "on_the_relaxed_bare_face": "each element's outermost atom lies at a depth of 0.0 Å for O, 0.9 Å for Ba, 1.2 Å for Ti and 1.2 Å for Sr", "note": "The lattice lengths are the unstrained crystal's, and the bare levels the strained film's.", "hse06_gap_eV": 3.31, "r2scan_rvv10_gap_without_spin_orbit_coupling_eV": 2.23, "spin_orbit_coupling_included": true, "bare_ionisation_energy_eV": 6.99, "bare_electron_affinity_eV": 3.68}, "fit": "2 cells of BaSrTi₂O₆(100) on 1 of La₂Zr₂O₇(110), with [001] along [1-10], in 82.2 Å² and 250 atoms; the film is strained by −3.3% and −3.8% in the plane and +2.6% along its normal", "values": {"valence_offset_eV": 0.34, "conduction_offset_eV": -1.9, "work_of_separation_J_per_m2": 0.74, "shortest_distance_across_A": 2.08, "interface_dipole_eV": 0.68, "alignment": "straddling (type I), with the lower conduction edge in BaSrTi₂O₆ and the higher valence edge in BaSrTi₂O₆"}, "standard_errors": {"valence_offset_eV": 0.07, "conduction_offset_eV": 0.07, "interface_dipole_eV": 0.07}, "definitions": {"valence_offset_eV": "The film's valence edge less the substrate's.", "conduction_offset_eV": "The film's conduction edge less the substrate's.", "work_of_separation_J_per_m2": "The energy to part the interface into two relaxed slabs, with the film still strained.", "shortest_distance_across_A": "The shortest distance between an atom of the substrate and one of the film.", "interface_dipole_eV": "How far joining raises the film's levels against the substrate's, from where a common vacuum level puts them.", "standard_errors": "Rough allowances for tied endings, a field in a slab, charge in r²SCAN's bands or a semimetal's gap on the k-mesh. They aren't statistical, and leave out the method's own error."}, "search": ["the learned potential PET-MAD, with D3's dispersion, relaxed 32 placings, and has a work of separation of 0.80 J/m² for this one", "La₂Zr₂O₇ ends, before relaxing and in one cell of its face, in O₂, LaZr at 0.3 Å, O₂ at 0.7 Å, La₂Zr₂O₆ at 2.2 Å (the cut goes through a plane of O₄, and leaves it partly filled, with O₂)", "BaSrTi₂O₆ ends, before relaxing and in one cell of its face, in O₂, BaSrTi₂O₂ at 1.4 Å, O₄ at 2.8 Å (the cut goes through a plane of O₄, and leaves it partly filled, with O₂)", "BaSrTi₂O₆'s indices are on its ordered cell's axes, and its (100) is the (110) face of its parent perovskite"], "other_endings": [], "bonding": "shortest distance across 2.08 Å (O–Zr, the film's atom first); contacts within 1.17 times their covalent radii and 0.7 Å of both atoms' shortest: O–Zr 1.2 per nm² at 2.08 Å, O–La 1.2 per nm² at 2.58 Å, Ba–O 2.4 per nm² at 2.63–2.70 Å, Sr–O 1.2 per nm² at 2.94 Å", "structure": {"cell_A": [[7.625, 0.0, 0.0], [0.0, 10.784, 0.0], [0.0, 0.0, 53.76]], "symbols": "O O La Zr O O La La Zr Zr O O O O O O O O O O La La Zr Zr O O O O La La Zr Zr O O O O O O O O O O La La Zr Zr O O O O La La Zr Zr O O O O O O O O O O La La Zr Zr O O O O La La Zr Zr O O O O O O O O O O La La Zr Zr O O O O La La Zr Zr O O O O O O O O La Zr O O O O Ba Sr Ti Ti O O O O O O Ba Sr Ti Ti O O O O O O Ba Sr Ti Ti O O O O O O Ba Sr Ti Ti O O O O O O Ba Sr Ti Ti O O O O O O Ba Sr Ti Ti O O O O O O Ba Sr Ti Ti O O O O O O Ba Sr Ti Ti O O O O O O Ba Sr Ti Ti O O O O O O Ba Sr Ti Ti O O O O O O Ba Sr Ti Ti O O O O O O Ba Sr Ti Ti O O O O O O Ba Sr Ti Ti O O O O O O Ba Sr Ti Ti O O O O", "substrate_atoms": 110, "positions_from_the_learned_potential_A": [[5.93, 8.13, 6.55], [1.7, 8.14, 6.55], [3.81, 9.62, 6.78], [7.62, 9.26, 6.87], [1.49, 0.01, 7.1], [6.13, 0.01, 7.1], [1.93, 6.74, 8.55], [5.7, 6.74, 8.55], [1.81, 1.2, 8.72], [5.82, 1.2, 8.72], [3.81, 8.34, 8.59], [0.0, 5.55, 8.7], [0.0, 2.13, 8.64], [3.81, 0.68, 8.42], [0.0, 8.57, 8.71], [3.81, 5.23, 8.63], [1.6, 10.75, 10.24], [2.25, 2.71, 10.09], [5.37, 2.71, 10.09], [6.03, 10.75, 10.24], [7.62, 4.05, 10.39], [3.81, 9.31, 10.63], [7.62, 9.36, 10.62], [3.81, 4.12, 10.4], [6.03, 8.11, 10.88], [5.38, 5.39, 10.91], [2.24, 5.39, 10.9], [1.6, 8.11, 10.88], [5.72, 1.35, 12.44], [1.91, 1.35, 12.44], [5.72, 6.74, 12.44], [1.91, 6.74, 12.44], [0.0, 2.7, 12.44], [3.81, 0.0, 12.44], [3.81, 7.63, 12.44], [0.0, 5.85, 12.44], [3.81, 3.16, 12.44], [0.0, 10.32, 12.44], [5.39, 5.39, 14.02], [6.05, 8.09, 14.02], [1.58, 8.09, 14.02], [2.23, 5.39, 14.02], [3.81, 9.44, 14.35], [0.0, 4.04, 14.35], [3.81, 4.04, 14.35], [0.0, 9.44, 14.35], [2.23, 2.7, 14.67], [1.58, 0.0, 14.67], [6.05, 0.0, 14.67], [5.39, 2.7, 14.67], [1.91, 6.74, 16.25], [5.72, 6.74, 16.25], [1.91, 1.35, 16.25], [5.72, 1.35, 16.25], [3.81, 8.09, 16.25], [0.0, 5.39, 16.25], [0.0, 2.23, 16.25], [3.81, 0.46, 16.25], [0.0, 8.55, 16.25], [3.81, 4.93, 16.25], [1.58, 0.0, 17.83], [2.23, 2.7, 17.83], [5.39, 2.7, 17.83], [6.05, 0.0, 17.83], [0.0, 4.04, 18.16], [3.81, 9.44, 18.16], [0.0, 9.44, 18.16], [3.81, 4.04, 18.16], [6.05, 8.09, 18.49], [5.39, 5.39, 18.49], [2.23, 5.39, 18.49], [1.58, 8.09, 18.49], [5.72, 1.35, 20.06], [1.91, 1.35, 20.06], [5.72, 6.74, 20.06], [1.91, 6.74, 20.06], [0.0, 2.7, 20.06], [3.81, 0.0, 20.06], [3.81, 7.63, 20.06], [0.0, 5.85, 20.06], [3.81, 3.16, 20.06], [0.0, 10.32, 20.06], [5.37, 5.39, 21.58], [6.05, 8.12, 21.58], [1.59, 8.11, 21.61], [2.26, 5.4, 21.59], [3.83, 9.28, 21.86], [7.61, 4.09, 22.11], [3.82, 4.12, 22.11], [7.61, 9.35, 21.95], [2.24, 2.71, 22.37], [1.62, 10.74, 22.3], [5.99, 10.76, 22.25], [5.4, 2.73, 22.35], [1.95, 6.77, 23.93], [5.67, 6.73, 24.09], [1.8, 1.25, 23.78], [5.82, 1.25, 23.76], [3.86, 8.29, 23.83], [7.62, 5.54, 23.82], [0.0, 2.19, 23.86], [3.82, 0.9, 24.18], [7.6, 8.53, 23.84], [3.8, 5.18, 23.88], [1.48, 0.08, 25.46], [6.19, 10.76, 25.29], [3.88, 9.76, 25.72], [0.03, 9.3, 25.73], [5.82, 8.1, 26.01], [1.83, 8.11, 25.87], [4.12, 3.15, 47.21], [7.59, 6.21, 47.21], [2.04, 1.99, 46.37], [5.86, 1.99, 45.95], [0.13, 4.92, 46.01], [3.95, 4.43, 46.01], [2.04, 4.68, 46.29], [5.85, 4.7, 45.97], [0.26, 5.95, 44.52], [0.18, 3.22, 44.76], [3.84, 3.42, 44.52], [3.88, 6.15, 44.74], [5.86, 4.68, 43.19], [2.04, 4.68, 43.15], [3.92, 1.91, 43.24], [0.16, 2.02, 43.23], [5.85, 1.99, 43.28], [2.04, 2.03, 43.15], [3.96, 3.35, 41.77], [3.93, 6.04, 41.81], [0.15, 6.04, 41.81], [0.12, 3.35, 41.77], [2.05, 1.97, 40.36], [5.86, 1.96, 40.37], [0.14, 4.63, 40.37], [3.96, 4.63, 40.37], [2.04, 4.7, 40.35], [5.85, 4.76, 40.36], [0.15, 6.04, 38.91], [0.12, 3.35, 38.95], [3.96, 3.35, 38.95], [3.93, 6.04, 38.91], [5.86, 4.66, 37.5], [2.05, 4.66, 37.51], [3.95, 1.93, 37.51], [0.15, 1.93, 37.51], [5.85, 2.0, 37.49], [2.04, 2.06, 37.5], [3.96, 3.35, 36.05], [3.93, 6.04, 36.09], [0.15, 6.04, 36.08], [0.12, 3.35, 36.05], [2.05, 1.97, 34.64], [5.86, 1.96, 34.65], [0.14, 4.63, 34.65], [3.96, 4.63, 34.65], [2.04, 4.7, 34.63], [5.85, 4.76, 34.64], [0.16, 5.98, 33.11], [0.07, 3.29, 33.26], [3.98, 3.38, 33.16], [3.97, 6.07, 33.21], [5.85, 4.68, 31.78], [2.04, 4.67, 31.85], [3.92, 2.03, 31.78], [0.17, 1.96, 31.79], [5.86, 1.97, 31.65], [2.05, 2.04, 31.89], [3.9, 3.15, 30.14], [3.79, 5.9, 30.48], [0.19, 6.19, 30.17], [0.25, 3.47, 30.54], [2.11, 1.91, 28.3], [5.8, 1.89, 28.99], [0.14, 4.37, 28.99], [3.94, 4.88, 28.99], [2.01, 4.61, 28.67], [5.86, 4.71, 28.99], [7.56, 3.05, 27.84], [4.05, 6.07, 27.69], [4.12, 8.54, 47.21], [7.59, 0.81, 47.21], [2.04, 7.38, 46.37], [5.86, 7.38, 45.95], [0.13, 10.32, 46.01], [3.95, 9.82, 46.01], [2.04, 10.08, 46.29], [5.85, 10.09, 45.97], [0.26, 0.56, 44.52], [0.18, 8.62, 44.76], [3.84, 8.82, 44.52], [3.88, 0.76, 44.74], [5.86, 10.07, 43.19], [2.04, 10.07, 43.15], [3.92, 7.3, 43.24], [0.16, 7.41, 43.23], [5.85, 7.38, 43.28], [2.04, 7.43, 43.15], [3.96, 8.74, 41.77], [3.93, 0.65, 41.81], [0.15, 0.65, 41.81], [0.12, 8.74, 41.77], [2.05, 7.36, 40.36], [5.86, 7.36, 40.37], [0.14, 10.02, 40.37], [3.96, 10.02, 40.37], [2.04, 10.09, 40.35], [5.85, 10.15, 40.36], [0.15, 0.65, 38.91], [0.12, 8.74, 38.95], [3.96, 8.74, 38.95], [3.93, 0.65, 38.91], [5.86, 10.06, 37.5], [2.05, 10.05, 37.51], [3.95, 7.32, 37.51], [0.15, 7.32, 37.51], [5.85, 7.4, 37.49], [2.04, 7.45, 37.5], [3.96, 8.74, 36.05], [3.93, 0.65, 36.09], [0.15, 0.65, 36.08], [0.12, 8.74, 36.05], [2.05, 7.36, 34.64], [5.86, 7.36, 34.65], [0.14, 10.02, 34.65], [3.96, 10.02, 34.65], [2.04, 10.09, 34.63], [5.85, 10.15, 34.64], [0.15, 0.62, 33.13], [0.09, 8.7, 33.29], [3.96, 8.76, 33.16], [3.98, 0.69, 33.24], [5.85, 10.05, 31.89], [2.04, 10.06, 31.97], [3.92, 7.35, 31.77], [0.14, 7.26, 31.71], [5.86, 7.38, 31.7], [2.06, 7.42, 31.84], [3.95, 8.5, 30.08], [3.79, 0.52, 30.54], [0.26, 0.85, 30.17], [0.29, 8.86, 30.57], [1.98, 7.36, 28.43], [5.86, 7.42, 28.59], [0.17, 9.98, 29.23], [3.93, 10.17, 29.19], [2.07, 10.06, 28.84], [5.89, 10.12, 29.2], [0.02, 8.9, 27.75], [4.14, 0.42, 27.65]], "relaxed_positions_A": [[5.93, 8.13, 6.55], [1.7, 8.14, 6.55], [3.81, 9.62, 6.78], [7.62, 9.26, 6.87], [1.49, 0.01, 7.1], [6.13, 0.01, 7.1], [1.93, 6.74, 8.55], [5.7, 6.74, 8.55], [1.81, 1.2, 8.72], [5.82, 1.2, 8.72], [3.81, 8.34, 8.59], [0.0, 5.55, 8.7], [0.0, 2.13, 8.64], [3.81, 0.68, 8.42], [0.0, 8.57, 8.71], [3.81, 5.23, 8.63], [1.6, 10.75, 10.24], [2.25, 2.71, 10.09], [5.37, 2.71, 10.09], [6.03, 10.75, 10.24], [7.62, 4.05, 10.39], [3.81, 9.31, 10.63], [7.62, 9.36, 10.62], [3.81, 4.12, 10.4], [6.03, 8.11, 10.88], [5.38, 5.39, 10.91], [2.24, 5.39, 10.9], [1.6, 8.11, 10.88], [5.72, 1.35, 12.44], [1.91, 1.35, 12.44], [5.72, 6.74, 12.44], [1.91, 6.74, 12.44], [0.0, 2.7, 12.44], [3.81, 0.0, 12.44], [3.81, 7.63, 12.44], [0.0, 5.85, 12.44], [3.81, 3.16, 12.44], [0.0, 10.32, 12.44], [5.39, 5.39, 14.02], [6.05, 8.09, 14.02], [1.58, 8.09, 14.02], [2.23, 5.39, 14.02], [3.81, 9.44, 14.35], [0.0, 4.04, 14.35], [3.81, 4.04, 14.35], [0.0, 9.44, 14.35], [2.23, 2.7, 14.67], [1.58, 0.0, 14.67], [6.05, 0.0, 14.67], [5.39, 2.7, 14.67], [1.91, 6.74, 16.25], [5.72, 6.74, 16.25], [1.91, 1.35, 16.25], [5.72, 1.35, 16.25], [3.81, 8.09, 16.25], [0.0, 5.39, 16.25], [0.0, 2.23, 16.25], [3.81, 0.46, 16.25], [0.0, 8.55, 16.25], [3.81, 4.93, 16.25], [1.58, 0.0, 17.83], [2.23, 2.7, 17.83], [5.39, 2.7, 17.83], [6.05, 0.0, 17.83], [0.0, 4.04, 18.16], [3.81, 9.44, 18.16], [0.0, 9.44, 18.16], [3.81, 4.04, 18.16], [6.05, 8.09, 18.49], [5.39, 5.39, 18.49], [2.23, 5.39, 18.49], [1.58, 8.09, 18.49], [5.72, 1.35, 20.06], [1.91, 1.35, 20.06], [5.72, 6.74, 20.06], [1.91, 6.74, 20.06], [0.0, 2.7, 20.06], [3.81, 0.0, 20.06], [3.81, 7.63, 20.06], [0.0, 5.85, 20.06], [3.81, 3.16, 20.06], [0.0, 10.32, 20.06], [5.38, 5.41, 21.62], [6.04, 8.11, 21.61], [1.58, 8.09, 21.63], [2.25, 5.39, 21.61], [3.82, 9.28, 21.85], [7.63, 4.11, 22.09], [3.82, 4.13, 22.11], [7.61, 9.35, 21.94], [2.23, 2.71, 22.36], [1.65, 10.72, 22.26], [6.01, 10.77, 22.31], [5.42, 2.75, 22.38], [1.92, 6.79, 23.98], [5.67, 6.74, 24.0], [1.83, 1.22, 23.72], [5.84, 1.28, 23.8], [3.81, 8.34, 23.88], [7.63, 5.54, 23.86], [0.04, 2.19, 23.95], [3.82, 0.96, 24.25], [7.61, 8.56, 23.84], [3.79, 5.17, 23.89], [1.46, 0.11, 25.45], [6.17, 10.8, 25.36], [3.95, 9.74, 25.76], [-0.02, 9.29, 25.76], [5.8, 8.12, 25.96], [1.73, 8.14, 25.98], [3.83, 3.35, 47.31], [7.31, 6.41, 47.31], [1.75, 2.19, 46.47], [5.57, 2.19, 46.06], [-0.15, 5.12, 46.11], [3.67, 4.63, 46.12], [1.76, 4.88, 46.39], [5.56, 4.9, 46.07], [-0.03, 6.15, 44.62], [-0.11, 3.42, 44.86], [3.55, 3.62, 44.62], [3.6, 6.35, 44.85], [5.57, 4.88, 43.29], [1.75, 4.88, 43.26], [3.63, 2.11, 43.35], [-0.12, 2.22, 43.34], [5.56, 2.19, 43.38], [1.75, 2.23, 43.25], [3.67, 3.55, 41.87], [3.64, 6.24, 41.91], [-0.14, 6.24, 41.91], [-0.17, 3.55, 41.87], [1.76, 2.17, 40.47], [5.57, 2.16, 40.47], [-0.15, 4.83, 40.47], [3.67, 4.83, 40.47], [1.75, 4.9, 40.45], [5.56, 4.96, 40.46], [-0.14, 6.24, 39.01], [-0.17, 3.55, 39.05], [3.67, 3.55, 39.05], [3.64, 6.24, 39.01], [5.57, 4.87, 37.61], [1.76, 4.86, 37.61], [3.67, 2.13, 37.61], [-0.14, 2.13, 37.61], [5.56, 2.21, 37.59], [1.75, 2.26, 37.6], [3.67, 3.55, 36.15], [3.64, 6.24, 36.19], [-0.14, 6.24, 36.19], [-0.17, 3.55, 36.15], [1.76, 2.17, 34.75], [5.57, 2.16, 34.75], [-0.15, 4.83, 34.75], [3.67, 4.83, 34.75], [1.75, 4.9, 34.73], [5.56, 4.96, 34.74], [-0.15, 6.21, 33.23], [-0.21, 3.52, 33.39], [3.68, 3.57, 33.32], [3.7, 6.27, 33.3], [5.57, 4.87, 31.86], [1.77, 4.85, 31.94], [3.61, 2.25, 31.88], [-0.13, 2.13, 31.91], [5.57, 2.19, 31.86], [1.75, 2.21, 32.05], [3.63, 3.43, 30.41], [3.5, 6.11, 30.54], [-0.06, 6.32, 30.3], [-0.03, 3.64, 30.67], [1.76, 2.0, 27.25], [5.46, 2.1, 29.19], [-0.07, 4.43, 29.07], [3.68, 5.06, 29.06], [1.77, 4.72, 28.65], [5.61, 4.8, 29.04], [7.3, 3.04, 28.01], [3.82, 6.34, 27.87], [3.83, 8.74, 47.31], [7.31, 1.01, 47.31], [1.75, 7.58, 46.47], [5.57, 7.58, 46.06], [-0.15, 10.52, 46.11], [3.67, 10.02, 46.12], [1.76, 10.28, 46.39], [5.56, 10.29, 46.07], [-0.03, 0.76, 44.62], [-0.11, 8.82, 44.86], [3.55, 9.02, 44.62], [3.6, 0.96, 44.85], [5.57, 10.27, 43.29], [1.75, 10.27, 43.26], [3.63, 7.5, 43.35], [-0.12, 7.61, 43.34], [5.56, 7.58, 43.38], [1.75, 7.63, 43.25], [3.67, 8.94, 41.87], [3.64, 0.85, 41.91], [-0.14, 0.85, 41.91], [-0.17, 8.94, 41.87], [1.76, 7.56, 40.47], [5.57, 7.56, 40.47], [-0.15, 10.22, 40.47], [3.67, 10.22, 40.47], [1.75, 10.29, 40.45], [5.56, 10.35, 40.46], [-0.14, 0.85, 39.01], [-0.17, 8.94, 39.05], [3.67, 8.94, 39.05], [3.64, 0.85, 39.01], [5.57, 10.26, 37.61], [1.76, 10.25, 37.61], [3.67, 7.52, 37.61], [-0.14, 7.52, 37.61], [5.56, 7.6, 37.59], [1.75, 7.65, 37.6], [3.67, 8.94, 36.15], [3.64, 0.85, 36.19], [-0.14, 0.85, 36.19], [-0.17, 8.94, 36.15], [1.76, 7.56, 34.75], [5.57, 7.56, 34.75], [-0.15, 10.22, 34.75], [3.67, 10.22, 34.75], [1.75, 10.29, 34.73], [5.56, 10.35, 34.74], [-0.15, 0.82, 33.31], [-0.2, 8.9, 33.37], [3.68, 8.94, 33.27], [3.68, 0.85, 33.38], [5.56, 10.26, 31.96], [1.75, 10.28, 32.03], [3.64, 7.56, 31.86], [-0.12, 7.46, 31.8], [5.56, 7.59, 31.7], [1.77, 7.61, 31.95], [3.57, 8.79, 30.19], [3.58, 0.76, 30.65], [-0.14, 0.96, 30.44], [0.03, 9.02, 30.59], [1.72, 7.55, 28.62], [5.64, 7.6, 28.85], [-0.16, 10.21, 29.28], [3.56, 10.46, 29.23], [1.72, 10.49, 28.87], [5.58, 10.27, 29.22], [-0.2, 9.09, 27.82], [3.88, 0.65, 27.69]], "largest_force_eV_per_A": 0.023}, "notes_on_the_results": {"warnings": ["La₂Zr₂O₇'s bare levels, and so the dipole, are those of its partly filled plane, and may be far from a real surface's. So may the line-up, where the crystals hardly bond.", "The slab of BaSrTi₂O₆ carries a field, by which its levels are put 0.47 eV higher at the interface than in its middle. The values are less sure for that.", "In the slab of BaSrTi₂O₆, the elements' potentials have shifted from the bulk's by amounts that differ by 0.41 eV, and their mean places its edges.", "BaSrTi₂O₆'s bare levels, and so the dipole, are those of its partly filled plane, and may be far from a real surface's. So may the line-up, where the crystals hardly bond.", "The joined cell has rearranged, moving an atom of Ba in BaSrTi₂O₆ by 1.8 Å, and another search could end elsewhere.", "The crystals have begun to react or mix, and the values include that. These atoms have lost at least half of their shortest bonds to their own crystal, and are bonded to the other: 1 Ba of BaSrTi₂O₆ (from O to O)."]}, "run_times": ["structure search with the learned potential PET-MAD and D3 (250 atoms): 539 s on 16 vCPUs (Intel Xeon).", "r²SCAN+rVV10 potentials and edges of a bulk crystal in our DFT code, 2 runs (10 to 22 atoms): 9 to 10 s each on 16 vCPUs (AMD EPYC).", "HSE06 band edges of a bulk crystal in our DFT code (22 atoms): 13 s on 60 vCPUs (AMD EPYC).", "HSE06 band edges of a bulk crystal in our DFT code (10 atoms): 11 s on 16 vCPUs (AMD EPYC).", "r²SCAN+rVV10 relaxation of a slab in our DFT code, 4 runs (110 to 250 atoms): 82 to 2,819 s each on 16 vCPUs (AMD EPYC).", "r²SCAN+rVV10 single point of a slab in our DFT code, 3 runs (110 to 250 atoms): 93 to 391 s each on 16 vCPUs (AMD EPYC, Intel Xeon)."]}